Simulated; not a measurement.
{"formula": "Mg5Ga2As6", "space_group": "Pbam", "property": "orbital make-up of the electronic states", "method": {"name": "r²SCAN, with Löwdin's projections of the states", "program": "our DFT code", "known_error": "In our tests on 61 crystals, our DFT code and VASP agreed within 0.05 eV on a centre and 1 point on a share nine times in ten, but another choice of orbitals often changes a share by 10 to 60% of itself, and typically moves a centre by 0.1 eV, or by 0.3 for an early metal's d and 0.7 for a metal's p."}, "notes": ["Our DFT code projects the states on free atoms' orbitals, made orthogonal by Löwdin's method, and our own script averages over energy, so counts and shares are approximate.", "A shell's centre is the mean energy of the middle 80% of its filled states, over all its element's atoms, and its marks are the means around their 10% and 90% points. Its count includes its share of the bonds, so a formally empty shell has one too.", "Energies are from the Fermi level, and states are counted down to −17 eV. A shell may have gaps between its marks, so its centre is a mean and needn't be a level. Weight in a distant band can pull a mark far out, and the centre too.", "Densities of states are of both spins, and are converged to about 5%, except beside narrow peaks and in dips. Those at the Fermi level are averaged over about 0.1 eV, so beside a steep edge they take in its tail.", "The rest of the states lies in shells that aren't named, such as most elements' outer s, or in no orbital, as between the atoms. Most metals' empty p shells aren't projected on, so their neighbours' counts and shares take in part of that weight."], "caution": "The crystal's structure or ground state is in some doubt; see the notes after the results.", "values": {"filled_shells": {"Ga 4s": {"electrons_per_atom": 1.1, "centre_eV": -7.94, "lower_mark_eV": -12.7, "upper_mark_eV": -4.4}, "Ga 4p": {"electrons_per_atom": 2.0, "centre_eV": null, "lower_mark_eV": null, "upper_mark_eV": -2.1}, "As 4s": {"electrons_per_atom": 1.7, "centre_eV": -11.16, "lower_mark_eV": -12.9, "upper_mark_eV": -6.4}, "As 4p": {"electrons_per_atom": 4.3, "centre_eV": -3.2, "lower_mark_eV": -6.0, "upper_mark_eV": -1.3}}, "states_at_the_fermi_level_per_eV_per_atom": 0.018, "mean_states_per_eV_per_atom_in_ranges_from_the_fermi_level": {"−1.5 to 0 eV": 0.22, "−0.3 to 0 eV": 0.052, "0 to 0.3 eV": 0.018, "0 to 1.5 eV": 0.19}, "shares_at_the_fermi_level_percent": {"As 4p": 76, "Ga 4s": 7, "As 4s": 2, "Ga 4p": 1, "the rest": 14}, "states_at_the_fermi_level_per_eV_per_atom_of_its_element": {"Ga 4s": 0.008, "Ga 4p": 0.001, "As 4s": 0.001, "As 4p": 0.029}}, "structure": {"cell": {"a": 10.759, "b": 12.343, "c": 4.007}, "sites": [["Mg", "2a", 0, 0, 0], ["Mg", "4g", 0.1111, 0.2465, 0], ["Mg", "4g", 0.2075, 0.4846, 0], ["Ga", "4h", 0.1382, 0.7032, 0.5], ["As", "4g", 0.1366, 0.8173, 0], ["As", "4h", 0.0546, 0.4111, 0.5], ["As", "4h", 0.1644, 0.0972, 0.5]], "relaxed_in": "r²SCAN", "starting_structure": "a guess, made by putting other elements into another crystal's structure, and relaxing or resizing it with learned potentials"}, "ground_state": {"method": "r²SCAN", "program": "our DFT code", "energy_above_hull_meV_per_atom": 108, "magnetic_order": "none"}, "notes_on_the_results": {"notes": ["Part of Ga 4p lies far down, among the s bands, which pull its lower mark down to −11.9 eV, and can pull its centre too, which comes out at −5.87 eV, so neither is given as a value.", "Within 1.5 eV of the Fermi level the density of states, per eV and atom and averaged over about 0.1 eV, is highest (0.59) at −1.45 eV. Within 1.5 eV of the Fermi level it is lowest (0.011) at +0.05 eV.", "The remaining notes are on the crystal's structure and ground state.", "The ground state's bands, in r²SCAN, touch or overlap only slightly, and that functional can close a real gap."]}, "run_times": {"this_property": ["Our DFT code, r²SCAN single point with density of states (26 atoms, 108 k-points, 576-point k-mesh for the density of states): 1.9 min on 16 vCPUs (Intel Xeon)."]}}